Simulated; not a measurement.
{"formula": "ScRu3Sn2", "space_group": "P-3m1", "property": "orbital make-up of the electronic states", "method": {"name": "r²SCAN, with Löwdin's projections of the states", "program": "our DFT code", "known_error": "In our tests on 61 crystals, our DFT code and VASP agreed within 0.05 eV on a centre and 1 point on a share nine times in ten, but another choice of orbitals often changes a share by 10 to 60% of itself, and typically moves a centre by 0.1 eV, or by 0.3 for an early metal's d and 0.7 for a metal's p."}, "notes": ["Our DFT code projects the states on free atoms' orbitals, made orthogonal by Löwdin's method, and our own script averages over energy, so counts and shares are approximate.", "A shell's centre is the mean energy of the middle 80% of its filled states, over all its element's atoms, and its marks are the means around their 10% and 90% points. Its count includes its share of the bonds, so a formally empty shell has one too.", "Energies are from the Fermi level, and states are counted down to −12 eV, or −17 for Sc 3d, Sn 5s and Sn 5p. A shell may have gaps between its marks, so its centre is a mean and needn't be a level. Weight in a distant band can pull a mark far out, and the centre too.", "Densities of states are of both spins, and are converged to about 5%, except beside narrow peaks and in dips. Those at the Fermi level are averaged over about 0.1 eV, so beside a steep edge they take in its tail.", "The rest of the states lies in shells that aren't named, such as most elements' outer s, or in no orbital, as between the atoms. Most metals' empty p shells aren't projected on, so their neighbours' counts and shares take in part of that weight.", "The d shell of Sc is wide enough to take in part of the neighbours' states, so its weight in the filled states and at the Fermi level can be too high.", "These states are calculated without spin–orbit coupling, which would split Sn 5p."], "structure": {"cell": {"a": 4.516, "c": 11.037}, "sites": [["Sc", "2d", "1/3", "2/3", 0.1666], ["Ru", "2c", 0, 0, 0.256], ["Ru", "2d", "1/3", "2/3", 0.4233], ["Ru", "2d", "1/3", "2/3", 0.9183], ["Sn", "1a", 0, 0, 0], ["Sn", "1b", 0, 0, 0.5], ["Sn", "2d", "1/3", "2/3", 0.6755]], "relaxed_in": "r²SCAN", "starting_structure": "a guess, made by putting other elements into another crystal's structure, and relaxing or resizing it with learned potentials"}, "values": {"filled_shells": {"Sc 3d": {"electrons_per_atom": 1.8, "centre_eV": -2.14, "lower_mark_eV": -5.3, "upper_mark_eV": -0.6}, "Ru 4d": {"electrons_per_atom": 7.6, "centre_eV": -1.94, "lower_mark_eV": -4.2, "upper_mark_eV": -0.6}, "Sn 5s": {"electrons_per_atom": 1.2, "centre_eV": -8.36, "lower_mark_eV": -9.9, "upper_mark_eV": -4.8}, "Sn 5p": {"electrons_per_atom": 2.6, "centre_eV": -3.78, "lower_mark_eV": -6.4, "upper_mark_eV": -1.4}}, "states_at_the_fermi_level_per_eV_per_atom": 0.29, "mean_states_per_eV_per_atom_in_ranges_from_the_fermi_level": {"−1.5 to 0 eV": 1.29, "−0.3 to 0 eV": 0.48, "0 to 0.3 eV": 0.23, "0 to 1.5 eV": 0.33}, "shares_at_the_fermi_level_percent": {"Ru 4d": 65, "Sn 5p": 13, "Sc 3d": 12, "Sn 5s": 3, "the rest": 8}, "states_at_the_fermi_level_per_eV_per_atom_of_its_element": {"Sc 3d": 0.2, "Ru 4d": 0.38, "Sn 5s": 0.023, "Sn 5p": 0.11}}, "ground_state": {"method": "r²SCAN", "program": "our DFT code", "energy_above_hull_meV_per_atom": 0, "magnetic_order": "none"}, "notes_on_the_results": {"notes": ["Within 1.5 eV of the Fermi level the density of states, per eV and atom and averaged over about 0.1 eV, is highest (1.77) at −1.30 eV. It stays above half of that from −2.53 to −0.38 eV, which reaches beyond those 1.5 eV. Within 1.5 eV of the Fermi level it is lowest (0.090) at +0.85 eV."]}, "run_times": {"this_property": ["Our DFT code, r²SCAN single point with density of states (12 atoms, 324 k-points, 1,734-point k-mesh for the density of states): 23 s on 16 vCPUs (AMD EPYC)."]}}